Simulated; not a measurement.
{"subject": "Diffusion of N along the Σ9 (114)[1-10] symmetric tilt boundary of Mo (bcc)", "series": ["Solutes and the host's own atoms diffusing along the Σ9 (114)[1-10] symmetric tilt boundary of Mo (bcc), in which the moving element changes", "Diffusion of N along grain boundaries of Mo (bcc), in which the boundary changes", "Diffusion of N along the Σ9 (114)[1-10] symmetric tilt boundary of metals, in which the host changes"], "method": "Plane-wave PAW r²SCAN, at a cutoff of 510 eV, with no spin–orbit coupling, zero-point energy, tunnelling or entropy. The periodic cell has 144 sites and one defect, 8.9 Å from its images. Its size is fixed, as are the atoms at its second boundary, 13.6 Å away. The perfect crystal's cell has 128 sites, and meshes that are about as dense. A learned potential proposed the defect's forms and the hops between them, some of several atoms at once, within about 4.5 Å of the boundary. An optimiser of ours then relaxed on r²SCAN's forces the forms that might be lowest, and the forms and saddles of the lowest routes, aiming at 0.03 eV/Å, on 5 k-points and with a Gaussian smearing of 0.25 eV. Those runs had no spin. Hops in which atoms pass from site to site in a ring round the cell were left out. Each relaxed hop was traced from end to end, in steps that move no atom by more than about 1 Å, so a short one may have no points but its ends and its top. No frequencies were calculated. Each energy is a single point on 24 k-points, with a search for lower electronic states, extrapolated from a smearing of 0.15 eV. There the program solves a few k-points and interpolates to the rest, and the search's trials take a coarser mesh. The other methods are such single points on r²SCAN's deciding structures, on 24 k-points, scaled to their own volume of Mo: PBEsol (480 eV, lengths × 0.9932) and RPBE (480 eV, lengths × 1.008). Lengths, charges and moments are r²SCAN's. A route is a chain of hops that carries N on without end, at least partly along the named direction, and its migration barrier is its highest point over that defect's lowest form. Each activation energy counts from the lowest state in its own cell, so where the boundary binds the mover it can have a higher one than the crystal and still carry more. An activation energy adds the cost of forming that defect from the lowest state of N in the same cell, with the host's atoms taken from or given to the perfect crystal. N was made to travel only as an interstitial.", "known_errors": "In random cases without a gap, a second search, twice as hard and on another potential, changed the easiest direction's value by 0.03 eV on average (2% of the mean value), and by over 0.1 eV in 4 of 32, and the other direction's by 0.02 eV on average (1% of the mean value), and by over 0.1 eV in 3 of 32. In tests, mostly of metals' grain boundaries, a new search in a cell of about twice the area changed the easiest direction's value by 0.15 eV on average (8% of the mean value), and by over 0.1 eV in 7 of 12, and the other direction's by 0.13 eV on average (6% of the mean value), and by over 0.1 eV in 3 of 11. One ordered boundary or interface at 0 K isn't a real one, which is more disordered and has many routes.", "lab_check": "This sort missed its lab check, of activation energies in metals. Differences between guests in one metal were off by 0.41 eV, or 148% of their measured size. Differences between metals' self-diffusion were off by 0.50 eV, or 54% of their measured size. Most guests' measurements are of the triple product, which includes segregation, and were compared with the route's top over the guest in the perfect crystal. The median of three of our higher-energy boundaries stood for a polycrystal. Each was taken in its easiest direction, though a real polycrystal needs the harder ones too.", "clean_boundary": {"method": "r²SCAN", "crystal": "bcc", "sigma": 9, "disorientation_deg": 38.94, "energy_J_m2": 2.092, "excess_volume_A": 0.28, "work_of_separation_J_m2": 4.62, "roomiest_hole_radius_A": 2.16, "roomiest_hole_radius_in_the_bulk_A": 1.76, "repeat_in_coincidence_cells": 1, "found_by": "A search of 4,079 trials on interatomic potentials, ranked by the learned PET-MAD, varied the grains' slide, the boundary's number of atoms and its repeat, at the crystal's composition. r²SCAN relaxed the lowest candidates, and this is the lowest of those that ended soundly, or the simplest that ties with it."}, "in_the_perfect_crystal": [{"defect": "N on a site", "searched": {"PET-MAD": {"starts": 5, "forms": 1}, "r²SCAN": {"forms": 1}}, "forms": [{"form": "A", "N": {"neighbours_A": {"Mo": [2.03, 2.12, 2.12, 2.12, 2.12]}, "next_atom_beyond_those_A": 3.45, "Voronoi_volume_A3": 12.8, "from_the_nearest_Mo_site_A": 1.37, "Bader_charge_e": -1.41}, "over_the_lowest_form_eV": {"r²SCAN": 0.0}}], "lowest_form_over_the_lowest_state_of_N_here_eV": {"r²SCAN": 1.05, "PBEsol": 0.96, "RPBE": 0.87}}, {"defect": "N as an interstitial", "searched": {"PET-MAD": {"starts": 18, "forms": 1, "paths": 10}, "r²SCAN": {"forms": 1, "paths": 1}}, "forms": [{"form": "A", "N": {"neighbours_A": {"Mo": [1.93, 1.93, 2.19, 2.19, 2.19, 2.19]}, "next_atom_beyond_those_A": 3.54, "Voronoi_volume_A3": 9.2, "Bader_charge_e": -1.54}, "over_the_lowest_form_eV": {"r²SCAN": 0.0}}], "lowest_form_over_the_lowest_state_of_N_here_eV": {"r²SCAN": 0.0, "PBEsol": 0.0, "RPBE": 0.0}, "main_hops": [{"hop": 1, "between_forms": ["A", "A"], "atoms_that_move_A": [["N", 1.57]], "N_at_the_top": {"neighbours_A": {"Mo": [1.95, 1.95, 1.95, 1.95]}, "next_atom_beyond_those_A": 2.87, "Voronoi_volume_A3": 10.0, "Bader_charge_e": -1.44}, "top_over_its_two_ends_eV": {"r²SCAN": [0.79, 0.79]}, "top_over_the_lowest_form_eV": {"r²SCAN": 0.79}}], "lowest_route_in_any_direction": {"hops_in_a_repeat": 2, "repeat_A": 3.15, "highest_hop": 1, "migration_barrier_eV": {"r²SCAN": 0.79, "PBEsol": 0.79, "RPBE": 0.68}}}], "at_the_boundary": [{"defect": "N on a site", "searched": {"PET-MAD": {"starts": 28, "forms": 12}, "r²SCAN": {"forms": 4}}, "forms": [{"form": "A", "N": {"height_A": 0.81, "neighbours_A": {"Mo": [2.07, 2.07, 2.1, 2.14, 2.14]}, "next_atom_beyond_those_A": 3.18, "Voronoi_volume_A3": 11.7, "from_the_nearest_Mo_site_A": 1.06, "Bader_charge_e": -1.45}, "over_the_lowest_form_eV": {"r²SCAN": 0.0}}], "lowest_form_over_the_lowest_state_of_N_here_eV": {"r²SCAN": 1.6, "PBEsol": 1.57, "RPBE": 1.41}}, {"defect": "N as an interstitial", "searched": {"PET-MAD": {"starts": 102, "forms": 45, "paths": 1256}, "r²SCAN": {"forms": 13, "paths": 8, "further_tops_looked_at": 9}}, "forms": [{"form": "A", "N": {"height_A": 0.1, "neighbours_A": {"Mo": [2.16, 2.16, 2.2, 2.21, 2.22, 2.3, 2.33]}, "next_atom_beyond_those_A": 3.41, "Voronoi_volume_A3": 9.9, "Bader_charge_e": -1.51}, "over_the_lowest_form_eV": {"r²SCAN": 0.0}}, {"form": "B", "N": {"height_A": 0.09, "neighbours_A": {"Mo": [2.16, 2.16, 2.2, 2.21, 2.22, 2.3, 2.33]}, "next_atom_beyond_those_A": 3.41, "Voronoi_volume_A3": 9.9, "Bader_charge_e": -1.51}, "over_the_lowest_form_eV": {"r²SCAN": 0.0}}, {"form": "C", "N": {"height_A": 1.62, "neighbours_A": {"Mo": [2.05, 2.07, 2.17, 2.19, 2.19, 2.19]}, "next_atom_beyond_those_A": 3.31, "Voronoi_volume_A3": 10.0, "Bader_charge_e": -1.52}, "over_the_lowest_form_eV": {"r²SCAN": 0.48}}, {"form": "D", "N": {"height_A": 1.11, "neighbours_A": {"Mo": [2.03, 2.04, 2.07, 2.07, 2.12]}, "next_atom_beyond_those_A": 2.95, "Voronoi_volume_A3": 11.1, "Bader_charge_e": -1.46}, "over_the_lowest_form_eV": {"r²SCAN": 0.49}}, {"form": "E", "N": {"height_A": 1.1, "neighbours_A": {"Mo": [2.03, 2.03, 2.07, 2.07, 2.12]}, "next_atom_beyond_those_A": 2.98, "Voronoi_volume_A3": 11.1, "Bader_charge_e": -1.45}, "over_the_lowest_form_eV": {"r²SCAN": 0.51}}, {"form": "F", "N": {"height_A": 0.91, "neighbours_A": {"Mo": [2.03, 2.03, 2.06, 2.08, 2.13]}, "next_atom_beyond_those_A": 3.0, "Voronoi_volume_A3": 11.2, "Bader_charge_e": -1.45}, "over_the_lowest_form_eV": {"r²SCAN": 0.54}}, {"form": "G", "N": {"height_A": 1.68, "neighbours_A": {"Mo": [1.96, 1.97, 2.06, 2.07, 2.08]}, "next_atom_beyond_those_A": 3.11, "Voronoi_volume_A3": 10.3, "Bader_charge_e": -1.49}, "over_the_lowest_form_eV": {"r²SCAN": 1.18}}], "lowest_form_over_the_lowest_state_of_N_here_eV": {"r²SCAN": 0.0, "PBEsol": 0.0, "RPBE": 0.0}, "main_hops": [{"hop": 1, "between_forms": ["B", "D"], "atoms_that_move_A": [["N", 1.82]], "N_at_the_top": {"height_A": 0.38, "neighbours_A": {"Mo": [1.98, 2.02, 2.16, 2.18, 2.29]}, "next_atom_beyond_those_A": 2.87, "Voronoi_volume_A3": 11.2, "Bader_charge_e": -1.42}, "top_over_its_two_ends_eV": {"r²SCAN": [0.93, 0.45]}, "top_over_the_lowest_form_eV": {"r²SCAN": 0.94}}, {"hop": 2, "between_forms": ["B", "E"], "atoms_that_move_A": [["N", 1.82]], "N_at_the_top": {"height_A": 0.39, "neighbours_A": {"Mo": [1.99, 2.02, 2.16, 2.18, 2.29]}, "next_atom_beyond_those_A": 2.87, "Voronoi_volume_A3": 11.2, "Bader_charge_e": -1.42}, "top_over_its_two_ends_eV": {"r²SCAN": [0.94, 0.43]}, "top_over_the_lowest_form_eV": {"r²SCAN": 0.94}}, {"hop": 3, "between_forms": ["G", "C"], "atoms_that_move_A": [["N", 1.75]], "N_at_the_top": {"height_A": 1.44, "neighbours_A": {"Mo": [1.96, 1.96, 2.06, 2.11, 2.45, 2.45]}, "next_atom_beyond_those_A": 3.34, "Voronoi_volume_A3": 10.3, "Bader_charge_e": -1.5}, "top_over_its_two_ends_eV": {"r²SCAN": [0.12, 0.81]}, "top_over_the_lowest_form_eV": {"r²SCAN": 1.3}}, {"hop": 4, "between_forms": ["E", "D"], "atoms_that_move_A": [["N", 1.87]], "N_at_the_top": {"height_A": 1.2, "neighbours_A": {"Mo": [1.91, 1.95, 2.1]}, "next_atom_beyond_those_A": 2.6, "Voronoi_volume_A3": 11.8, "Bader_charge_e": -1.38}, "top_over_its_two_ends_eV": {"r²SCAN": [0.8, 0.82]}, "top_over_the_lowest_form_eV": {"r²SCAN": 1.31}}, {"hop": 5, "between_forms": ["F", "C"], "atoms_that_move_A": [["N", 1.78]], "N_at_the_top": {"height_A": 1.4, "neighbours_A": {"Mo": [2.0, 2.0, 2.0]}, "next_atom_beyond_those_A": 2.43, "Voronoi_volume_A3": 11.5, "Bader_charge_e": -1.38}, "top_over_its_two_ends_eV": {"r²SCAN": [0.82, 0.88]}, "top_over_the_lowest_form_eV": {"r²SCAN": 1.36}}, {"hop": 6, "between_forms": ["F", "G"], "atoms_that_move_A": [["N", 2.19]], "N_at_the_top": {"height_A": 1.48, "neighbours_A": {"Mo": [1.89, 1.9, 1.97, 2.05]}, "next_atom_beyond_those_A": 2.59, "Voronoi_volume_A3": 10.5, "Bader_charge_e": -1.45}, "top_over_its_two_ends_eV": {"r²SCAN": [2.38, 1.74]}, "top_over_the_lowest_form_eV": {"r²SCAN": 2.92}}], "lowest_route_along_[1-10]": {"hops_in_a_repeat": 3, "repeat_A": {"[1-10]": 4.46, "[22-1]": 0.0}, "highest_hop": 4, "migration_barrier_eV": {"r²SCAN": 1.31, "PBEsol": 1.41, "RPBE": 1.16}}, "lowest_route_along_[22-1]": {"hops_in_a_repeat": 3, "repeat_A": {"[1-10]": 2.23, "[22-1]": 4.73}, "highest_hop": 6, "migration_barrier_eV": {"r²SCAN": 2.92, "PBEsol": 3.02, "RPBE": 2.6}}}], "result": {"in the perfect crystal": {"carried_in_r²SCAN_by": "N as an interstitial", "activation_energy_eV": {"r²SCAN": 0.79, "PBEsol": 0.79, "RPBE": 0.68}}, "along [1-10]": {"carried_in_r²SCAN_by": "N as an interstitial", "activation_energy_eV": {"r²SCAN": 1.31, "PBEsol": 1.41, "RPBE": 1.16}}, "along [22-1]": {"carried_in_r²SCAN_by": "N as an interstitial", "activation_energy_eV": {"r²SCAN": 2.92, "PBEsol": 3.02, "RPBE": 2.6}}, "segregation_energy_eV_negative_if_bound": {"r²SCAN": -2.25, "PBEsol": -2.26, "RPBE": -2.03}, "easiest_top_over_the_lowest_state_in_the_perfect_crystal_eV": {"r²SCAN": -0.94, "PBEsol": -0.85, "RPBE": -0.87}, "easiest_direction_less_the_perfect_crystal_eV": {"r²SCAN": 0.52, "PBEsol": 0.62, "RPBE": 0.48}, "agreement": "The methods agree on the sign. In r²SCAN, PBEsol and RPBE the activation energy is higher along the boundary. They span 0.14 eV, or 23% of the largest.", "with_the_segregation_energy_counted": {"about": "That difference plus the segregation energy is the change in the activation energy of the flux of N, while it's dilute and in equilibrium with the perfect crystal. A strongly bound one soon fills its sites, and then gains less.", "easiest_direction_less_the_perfect_crystal_eV": {"r²SCAN": -1.73, "PBEsol": -1.64, "RPBE": -1.55}, "agreement": "The methods agree on the sign. In r²SCAN, PBEsol and RPBE that flux has a lower activation energy along the boundary. They span 0.18 eV, or 10% of the largest."}, "log10_rates": {"about": "The common logarithm of (kT/h) exp(−E/kT), per second, with that activation energy as E. The prefactor is assumed, and entropies and correlation are left out, so it may be off by a few powers of ten.", "at_100_C": {"easiest direction": {"r²SCAN": -4.8, "PBEsol": -6.2, "RPBE": -2.8, "spread": 3.4}, "perfect crystal": {"r²SCAN": 2.2, "PBEsol": 2.2, "RPBE": 3.7, "spread": 1.5}}, "at_400_C": {"easiest direction": {"r²SCAN": 3.3, "PBEsol": 2.6, "RPBE": 4.5, "spread": 1.9}, "perfect crystal": {"r²SCAN": 7.2, "PBEsol": 7.2, "RPBE": 8.1, "spread": 0.9}}}}, "structures": {"of": "N as an interstitial, at the boundary, relaxed in r²SCAN", "cell_A": [[8.9117, 0.0, 0.0], [0.0, 9.4523, 0.0], [0.0, 0.0, 27.2938]], "boundary_at_z_A": 13.65, "symbols": "Mo Mo Mo Mo Mo Mo Mo Mo Mo Mo Mo Mo Mo Mo Mo Mo Mo Mo Mo Mo Mo Mo Mo Mo Mo Mo Mo Mo Mo Mo Mo Mo Mo Mo Mo Mo Mo Mo Mo Mo Mo Mo Mo Mo Mo Mo Mo Mo Mo Mo Mo Mo Mo Mo Mo Mo Mo Mo Mo Mo Mo Mo Mo Mo Mo Mo Mo Mo Mo Mo Mo Mo Mo Mo Mo Mo Mo Mo Mo Mo Mo Mo Mo Mo Mo Mo Mo Mo Mo Mo Mo Mo Mo Mo Mo Mo Mo Mo Mo Mo Mo Mo Mo Mo Mo Mo Mo Mo Mo Mo Mo Mo Mo Mo Mo Mo Mo Mo Mo Mo Mo Mo Mo Mo Mo Mo Mo Mo Mo Mo Mo Mo Mo Mo Mo Mo Mo Mo Mo Mo Mo Mo Mo Mo N", "lowest_form_A": [[1.11, 3.7, 0.08], [1.11, 1.07, 0.3], [-1.11, 3.19, 1.47], [3.34, 0.53, 25.36], [-1.11, 3.08, 26.03], [5.57, 3.7, 0.08], [5.57, 1.07, 0.3], [3.34, 3.19, 1.47], [7.8, 0.53, 25.36], [3.34, 3.08, 26.03], [3.34, 8.43, 0.08], [3.34, 5.8, 0.3], [1.11, 7.92, 1.47], [5.57, 5.26, 25.36], [1.11, 7.8, 26.03], [7.8, 8.43, 0.08], [7.8, 5.8, 0.3], [5.57, 7.92, 1.47], [10.03, 5.26, 25.36], [5.57, 7.8, 26.03], [3.34, 0.62, 2.08], [1.12, 2.66, 2.86], [1.12, 0.06, 3.56], [3.34, 2.12, 4.34], [1.12, 4.25, 5.05], [1.11, 1.61, 5.81], [-1.11, 3.72, 6.52], [3.34, 1.08, 7.31], [1.11, 3.19, 8.02], [1.11, 0.56, 8.77], [-1.12, 2.68, 9.49], [3.34, 0.02, 10.27], [1.11, 2.15, 11.0], [-1.11, 4.17, 11.71], [3.35, 1.62, 12.38], [1.12, 0.99, 13.74], [1.11, 3.68, 13.85], [3.35, 1.57, 15.12], [-1.11, 4.12, 15.76], [1.11, 2.09, 16.51], [1.11, 4.68, 17.2], [-1.12, 2.61, 18.0], [1.11, 0.49, 18.73], [1.11, 3.12, 19.47], [3.34, 1.0, 20.18], [-1.11, 3.64, 20.98], [1.11, 1.53, 21.69], [1.11, 4.15, 22.43], [3.34, 2.03, 23.15], [-1.11, 4.68, 23.94], [1.12, 2.56, 24.66], [7.8, 0.62, 2.08], [5.57, 2.66, 2.86], [5.57, 0.06, 3.56], [7.8, 2.12, 4.35], [5.57, 4.25, 5.05], [5.57, 1.61, 5.81], [3.34, 3.72, 6.52], [7.8, 1.08, 7.31], [5.57, 3.19, 8.02], [5.57, 0.56, 8.77], [3.34, 2.68, 9.49], [7.8, 0.02, 10.27], [5.57, 2.14, 11.0], [3.34, 4.17, 11.71], [7.8, 1.62, 12.38], [5.57, 0.97, 13.75], [5.56, 3.63, 13.83], [7.79, 1.57, 15.12], [3.33, 4.12, 15.76], [5.57, 2.08, 16.51], [5.57, 4.68, 17.2], [3.34, 2.61, 18.0], [5.57, 0.49, 18.72], [5.57, 3.11, 19.47], [7.8, 1.0, 20.18], [3.34, 3.64, 20.98], [5.57, 1.53, 21.69], [5.57, 4.15, 22.43], [7.8, 2.03, 23.15], [3.34, 4.68, 23.94], [5.57, 2.56, 24.65], [5.57, 5.35, 2.09], [3.34, 7.38, 2.86], [3.34, 4.78, 3.56], [5.57, 6.85, 4.35], [3.34, 8.97, 5.04], [3.34, 6.34, 5.81], [1.12, 8.45, 6.52], [5.57, 5.8, 7.32], [3.34, 7.91, 8.01], [3.34, 5.28, 8.78], [1.11, 7.39, 9.49], [5.57, 4.74, 10.28], [3.34, 6.87, 10.98], [1.12, 8.92, 11.65], [5.57, 6.34, 12.37], [3.4, 5.69, 13.74], [3.27, 8.31, 13.78], [5.57, 6.3, 15.12], [1.11, 8.88, 15.84], [3.34, 6.82, 16.51], [3.34, 9.41, 17.22], [1.11, 7.32, 18.01], [3.34, 5.21, 18.71], [3.34, 7.84, 19.47], [5.57, 5.72, 20.18], [1.11, 8.37, 20.98], [3.34, 6.25, 21.68], [3.34, 8.88, 22.44], [5.57, 6.75, 23.15], [1.11, 9.41, 23.94], [3.34, 7.28, 24.65], [10.03, 5.35, 2.09], [7.8, 7.38, 2.86], [7.8, 4.78, 3.56], [10.03, 6.85, 4.34], [7.8, 8.97, 5.04], [7.8, 6.34, 5.81], [5.57, 8.45, 6.52], [10.03, 5.8, 7.31], [7.8, 7.91, 8.01], [7.79, 5.28, 8.78], [5.57, 7.41, 9.49], [10.03, 4.73, 10.28], [7.8, 6.87, 10.98], [5.57, 8.9, 11.68], [10.03, 6.36, 12.4], [7.75, 5.69, 13.74], [7.87, 8.31, 13.77], [10.02, 6.32, 15.08], [5.57, 8.86, 15.8], [7.8, 6.82, 16.51], [7.8, 9.41, 17.22], [5.57, 7.34, 18.01], [7.8, 5.21, 18.71], [7.8, 7.84, 19.47], [10.03, 5.72, 20.18], [5.57, 8.37, 20.98], [7.8, 6.25, 21.68], [7.8, 8.88, 22.44], [10.02, 6.75, 23.15], [5.57, 9.41, 23.94], [7.8, 7.28, 24.65], [1.11, 8.23, 13.75]], "top_of_the_easiest_route_A": [[1.11, 3.7, 0.08], [1.11, 1.07, 0.3], [-1.11, 3.19, 1.47], [3.34, 0.53, 25.36], [-1.11, 3.08, 26.03], [5.57, 3.7, 0.08], [5.57, 1.07, 0.3], [3.34, 3.19, 1.47], [7.8, 0.53, 25.36], [3.34, 3.08, 26.03], [3.34, 8.43, 0.08], [3.34, 5.8, 0.3], [1.11, 7.92, 1.47], [5.57, 5.26, 25.36], [1.11, 7.8, 26.03], [7.8, 8.43, 0.08], [7.8, 5.8, 0.3], [5.57, 7.92, 1.47], [10.03, 5.26, 25.36], [5.57, 7.8, 26.03], [3.34, 0.62, 2.08], [1.12, 2.65, 2.86], [1.12, 0.05, 3.55], [3.34, 2.12, 4.33], [1.12, 4.24, 5.04], [1.11, 1.61, 5.8], [-1.11, 3.72, 6.52], [3.34, 1.08, 7.28], [1.11, 3.18, 8.01], [1.11, 0.55, 8.77], [-1.11, 2.66, 9.48], [3.34, 0.03, 10.2], [1.11, 2.13, 10.96], [-1.11, 4.15, 11.73], [3.34, 1.63, 12.35], [1.11, 1.04, 13.76], [1.14, 3.67, 13.54], [3.34, 1.57, 15.13], [-1.11, 4.15, 15.78], [1.11, 2.09, 16.5], [1.11, 4.69, 17.21], [-1.11, 2.63, 18.0], [1.11, 0.5, 18.74], [1.1, 3.11, 19.48], [3.34, 1.01, 20.2], [-1.11, 3.64, 20.98], [1.11, 1.53, 21.69], [1.11, 4.15, 22.44], [3.34, 2.03, 23.16], [-1.11, 4.69, 23.95], [1.11, 2.56, 24.66], [7.8, 0.62, 2.08], [5.57, 2.65, 2.86], [5.57, 0.05, 3.55], [7.8, 2.12, 4.34], [5.57, 4.24, 5.04], [5.57, 1.61, 5.8], [3.34, 3.72, 6.51], [7.8, 1.07, 7.29], [5.57, 3.18, 8.01], [5.57, 0.55, 8.76], [3.34, 2.67, 9.47], [7.8, 0.01, 10.25], [5.57, 2.13, 10.96], [3.34, 4.16, 11.72], [7.8, 1.59, 12.37], [5.58, 1.04, 13.76], [5.54, 3.67, 13.54], [7.8, 1.6, 15.11], [3.34, 4.1, 15.78], [5.57, 2.09, 16.5], [5.57, 4.69, 17.21], [3.34, 2.62, 18.02], [5.57, 0.5, 18.74], [5.58, 3.11, 19.48], [7.8, 1.0, 20.18], [3.34, 3.64, 20.98], [5.57, 1.54, 21.69], [5.57, 4.15, 22.44], [7.8, 2.03, 23.15], [3.34, 4.69, 23.94], [5.57, 2.56, 24.66], [5.57, 5.35, 2.08], [3.34, 7.38, 2.85], [3.34, 4.78, 3.55], [5.57, 6.84, 4.34], [3.34, 8.97, 5.03], [3.34, 6.33, 5.8], [1.11, 8.44, 6.51], [5.57, 5.79, 7.3], [3.34, 7.91, 8.0], [3.34, 5.27, 8.76], [1.11, 7.39, 9.47], [5.57, 4.73, 10.27], [3.34, 6.84, 10.96], [1.1, 8.9, 11.7], [5.58, 6.29, 12.35], [3.34, 5.76, 13.78], [3.34, 8.5, 13.18], [5.6, 6.3, 15.13], [1.14, 8.87, 15.8], [3.34, 6.78, 16.64], [3.34, 9.46, 17.28], [1.11, 7.35, 18.03], [3.34, 5.18, 18.78], [3.34, 7.84, 19.51], [5.58, 5.72, 20.19], [1.11, 8.37, 20.99], [3.34, 6.26, 21.71], [3.34, 8.88, 22.45], [5.57, 6.76, 23.16], [1.11, 9.41, 23.95], [3.34, 7.28, 24.66], [10.02, 5.35, 2.08], [7.8, 7.38, 2.86], [7.8, 4.78, 3.55], [10.03, 6.84, 4.34], [7.8, 8.97, 5.04], [7.8, 6.33, 5.8], [5.57, 8.44, 6.51], [10.03, 5.79, 7.3], [7.8, 7.9, 8.01], [7.8, 5.27, 8.78], [5.57, 7.39, 9.47], [10.02, 4.73, 10.27], [7.8, 6.85, 10.97], [5.59, 8.9, 11.7], [10.02, 6.29, 12.36], [7.8, 5.76, 13.75], [7.8, 8.38, 13.5], [10.0, 6.3, 15.13], [5.54, 8.87, 15.81], [7.8, 6.82, 16.5], [7.8, 9.41, 17.18], [5.57, 7.35, 18.03], [7.8, 5.22, 18.72], [7.8, 7.85, 19.48], [10.02, 5.72, 20.19], [5.57, 8.37, 20.99], [7.8, 6.26, 21.69], [7.8, 8.88, 22.44], [10.02, 6.76, 23.16], [5.57, 9.41, 23.95], [7.8, 7.28, 24.66], [3.34, 7.57, 14.85]]}, "run_times": ["search for forms and paths on the learned potential PET-MAD, 13 runs (128 to 145 atoms): 2 to 2,079 s each on 8 vCPUs (AMD EPYC, Intel Xeon).", "search for forms and paths on the learned potential PET-MAD (145 atoms): 6,297 s on 16 vCPUs (AMD EPYC).", "r²SCAN relaxations of forms, paths and saddles in the DFT code, 28 runs (144 to 145 atoms): 351 to 2,781 s each on 16 vCPUs (AMD EPYC, Intel Xeon).", "r²SCAN single point, with a search for lower electronic states, in the DFT code, 17 runs (128 to 145 atoms): 36 to 81 s each on one H100.", "PBEsol stresses of the perfect crystal, for its lattice, in the DFT code (1 atoms): 5 s on 16 vCPUs (AMD EPYC).", "PBEsol single point, with a search for lower electronic states, in the DFT code, 8 runs (128 to 145 atoms): 29 to 46 s each on one H100.", "RPBE stresses of the perfect crystal, for its lattice, in the DFT code (1 atoms): 4 s on 16 vCPUs (AMD EPYC).", "RPBE single point, with a search for lower electronic states, in the DFT code, 8 runs (128 to 145 atoms): 18 to 57 s each on one H100.", "r²SCAN single point, with a search for lower electronic states, in the DFT code, 2 runs (128 to 144 atoms): 387 to 959 s each on 16 vCPUs (AMD EPYC).", "PBEsol single point, with a search for lower electronic states, in the DFT code, 2 runs (128 to 144 atoms): 217 to 565 s each on 16 vCPUs (AMD EPYC).", "RPBE single point, with a search for lower electronic states, in the DFT code, 2 runs (128 to 144 atoms): 160 to 531 s each on 16 vCPUs (AMD EPYC).", "r²SCAN relaxations of forms, paths and saddles in the DFT code, 3 runs (128 to 129 atoms): 866 to 1,011 s each on 8 vCPUs (Intel Xeon)."]}